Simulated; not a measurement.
{"formula": "V6Mo5Ni", "space_group": "Immm", "property": "plasma frequency and Fermi velocity", "method": {"name": "r²SCAN", "program": "The DFT code and BoltzTraP2 26.3.1", "known_error": "In our tests on 28 metals, its plasma frequencies missed the measured ones by 13% in the median and were mostly too high, most of all in the magnets Fe and FeSn, at 1.7 and 2.6 times the measured."}, "notes": ["BoltzTraP2 interpolated the bands from 1331 irreducible k-points. The sums over the Fermi surface are at 300 K, without spin–orbit coupling. The plasma frequency is Drude's, unscreened. All electrons are taken to have one mean free path λ, which isn't calculated. Correlations that make electrons heavier are left out."], "values": {"plasma_frequency_eV": 4.22, "rms_fermi_velocity_1e5_m_per_s": 4.21, "resistivity_times_mean_free_path_1e-16_ohm_m2": 12.7, "lowest_plasma_frequency_eV": 3.93, "highest_plasma_frequency_eV": 4.68, "resistivity_times_mean_free_path_along_best_axis_1e-16_ohm_m2": 11.1, "resistivity_times_mean_free_path_along_worst_axis_1e-16_ohm_m2": 13.8}, "structure": {"cell": {"a": 4.28, "b": 6.058, "c": 12.883}, "sites": [["V", "4g", 0, 0.2454, 0], ["V", "8l", 0, 0.2521, 0.3327], ["Mo", "2b", 0, 0.5, 0.5], ["Mo", "4i", 0, 0, 0.1679], ["Mo", "4j", 0.5, 0, 0.3394], ["Ni", "2c", 0.5, 0.5, 0]], "relaxed_in": "r²SCAN", "starting_structure": "a guess, made by putting other elements into a known structure and scaling its cell"}, "ground_state": {"method": "r²SCAN", "program": "dft", "energy_above_hull_meV_per_atom": 29, "magnetic_order": "none"}, "notes_on_the_results": {"notes": ["The plasma frequency is 4.68 eV along b, 3.99 along a and 3.93 along c, with a root mean square of 4.22. On their own k-mesh, these sums have 0.53 states per eV and atom at the Fermi level.", "The resistivity times λ is 11.1 × 10⁻¹⁶ Ω m² along b, 13.5 along a and 13.8 along c, with a harmonic mean of 12.7."]}, "run_times": {"this_property": ["r²SCAN single point with band energies, 8 runs (12 atoms, 243 k-points): from 7 s (bands at 93 k-points) to 24 s (bands at 320 k-points) on 16 vCPUs (AMD EPYC), summing to 2.4 min.", "BoltzTraP2, band interpolation and Boltzmann transport, 4 runs (12 atoms, 9 bands): from 5 s (93 irreducible k-points) to 11 s (1,331 irreducible k-points) on 4 vCPUs (Intel Xeon), summing to 27 s.", "Together these used 40 vCPU-minutes."]}}